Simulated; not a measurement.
{"material": "Im-3m Ta(111) on P6₃22 BaAl₂O₄(0001)", "family": "metals on semiconductors and insulators", "design": {"substrate": "BaAl2O4", "film": "Ta", "fit": 1}, "method": "One abrupt interface between two stoichiometric slabs in vacuum, at 0 K, with the film strained to the substrate. Indices are on the axes of each space group's standard setting. Each crystal was relaxed beforehand in r²SCAN+rVV10 in VASP. The learned potential PET-MAD ranked its faces and endings, and with D3 chose the arrangement, and but for magnetic metals and some other magnets set the film's thinning and inner displacements and each slab's far face, which DFT holds as they are. r²SCAN+rVV10 in our DFT code (PAW, 480 eV, dipole correction) relaxed up to 6 Å on each side of the interface, and the same atoms of each slab alone, for up to three pairs of endings. The values are those of the pair with the highest work of separation less the cost of its two cuts, which is the potential's less what the bare slabs gain in DFT. Band edges are those of the unstrained bulk crystals in HSE06, plus any spin–orbit shift from r²SCAN in VASP, lined up by the atoms' potentials in each slab's middle, and followed to the interface along any field there.", "check_against_measurements": {"summary": "The barriers were compared with published measurements on 249 pairs, whatever face was measured and with a pair's two barriers related by its measured gap, and were 0.45 eV off for electrons and 0.53 for holes (root mean square), with the largest misses on wide gaps. Their differences between two substrates under one metal beat predicting none, though for electrons only narrowly without the gaps of over 5 eV, but those between two metals on one substrate didn't: they were 0.44 eV off against 0.38, though 70% of those measured at 0.2 eV or more had the right sign. The works were compared with those of 62 pairs, mostly from liquid drops on ceramics or glass and then raised by 28% (the median by which the solid metals' calculated surface energies exceed their liquids' measured surface tensions), and were 0.76 J/m² too high on average, most of all on nitrides, SiC and diamond, and their differences were worse than predicting none (1.04 against 0.54 J/m²). The dipole is unchecked. Where two metals' barriers were calculated to differ by 0.65 eV or more, the measured difference was typically a third of that, so a ranking of metals is the calculation's, and may not hold in real contacts. The 25 electron barriers that were calculated at 0.6 eV or less, with 1.5 eV or more for holes, were 0.5 eV too low on average. About a fifth of the library was added after this comparison: most of its magnets, ordered alloys and semimetals, every crystal of over 24 atoms, and those with Pr, Nd or a noble gas. Eleven electron barriers with those metals, seven of them Cr's, were then 0.77 eV off, or 0.43 without Cr on BN, which was 2.2 eV too low. Three more were stopped unfinished.", "properties": {"electron barrier": {"bar": "missed, with an error in a change of substrate of 0.63 eV, against a bar of 0.40 and 1.31 for predicting no change", "least_change_taken_as_resolved": "0.65 eV"}, "hole barrier": {"bar": "missed, with an error in a change of substrate of 0.80 eV, against a bar of 0.40 and 1.71 for predicting no change", "least_change_taken_as_resolved": "0.8 eV"}}, "failed": {"a barrier's change between two metals on one substrate": "an error of 0.44 eV, against a bar of 0.40 and 0.38 for predicting no change", "work of separation": "an error in a change of 1.04 J/m², against a bar of 0.45 and 0.54 for predicting no change"}}, "known_limit": "Against measurements of liquid metals on crystals with a gap, this method's works of separation did worse than predicting no change. They are those of ideal, clean faces, and can be many times the measured ones, above all on diamond, SiC and nitrides.", "warnings": ["Nothing tests how far the two crystals would react in time, or whether this interface could be grown. Other faces, endings or oxygen contents can give very different values."], "substrate": {"formula": "BaAl2O4", "space_group": "P6_322", "lattice_lengths_A": [5.183, 5.183, 8.867], "face": "(0001)", "cells_in_the_ending": 1, "outer_planes_before_relaxing": "Al, O₃ at 0.5 Å, Al at 1.0 Å, BaO at 2.7 Å", "on_the_relaxed_bare_face": "each element's outermost atom lies at a depth of 0.0 Å for Al, 0.2 Å for O and 2.4 Å for Ba", "hse06_gap_eV": 5.63, "r2scan_rvv10_gap_without_spin_orbit_coupling_eV": 4.43, "spin_orbit_coupling_included": true, "bare_ionisation_energy_eV": 7.17, "bare_electron_affinity_eV": 1.54}, "film": {"formula": "Ta", "space_group": "Im-3m", "lattice_lengths_A": [3.294, 3.294, 3.294], "face": "(111)", "cells_in_the_ending": 1, "outer_planes_before_relaxing": "Ta, Ta at 1.0 Å, Ta at 1.9 Å, Ta at 2.9 Å", "note": "The lattice lengths are the unstrained crystal's, and the bare levels the strained film's.", "bare_work_function_eV": 3.76}, "fit": "4 cells of Ta(111) on 3 of BaAl₂O₄(0001), with [01-1] along [1-100], in 69.8 Å² and 157 atoms; the film is strained by −3.6% and −3.6% in the plane and +3.8% along its normal", "values": {"electron_barrier_eV": 1.61, "hole_barrier_eV": 4.02, "work_of_separation_J_per_m2": 2.17, "shortest_distance_across_A": 2.05, "interface_dipole_eV": 0.61}, "standard_errors": {}, "definitions": {"electron_barrier_eV": "The substrate's conduction edge less the Fermi level.", "hole_barrier_eV": "The Fermi level less the substrate's valence edge.", "work_of_separation_J_per_m2": "The energy to part the interface into two relaxed slabs, with the film still strained.", "shortest_distance_across_A": "The shortest distance between an atom of the substrate and one of the film.", "interface_dipole_eV": "How far joining raises the film's levels against the substrate's, from where a common vacuum level puts them."}, "search": ["the learned potential PET-MAD, with D3's dispersion, relaxed 32 placings of 2 pairs of endings, and has a work of separation of 2.29 J/m² for this one", "BaAl₂O₄ ends, before relaxing and in one cell of its face, in Al, O₃ at 0.5 Å, Al at 1.0 Å, BaO at 2.7 Å"], "other_endings": ["in the same DFT with BaAl₂O₄ ending in BaO, Al at 1.7 Å, O₃ at 2.2 Å, Al at 2.7 Å, which ranks 0.47 J/m² behind: electron barrier 0.67 eV, hole barrier 4.96 eV, dipole +2.74 eV and work of separation 1.69 J/m², with a bare ionisation energy of 5.99 eV for BaAl₂O₄ and Ta–O nearest across (its joined cell's furthest atom, of Ta, moved 0.62 Å)"], "bonding": "shortest distance across 2.05 Å (Ta–O, the film's atom first); contacts within 1.17 times their covalent radii and 0.7 Å of both atoms' shortest: Ta–O 8.6 per nm² at 2.05–2.42 Å, Ta–Al 12.9 per nm² at 2.73–3.02 Å", "structure": {"cell_A": [[0.0, 8.978, 0.0], [-7.775, -4.489, 0.0], [0.0, 0.0, 48.0]], "symbols": "Ba O Al O O O Al Ba O Al O O O Al Ba O Al O O O Al Ba O Al O O O Al Ba O Al O O O Al Ba O Al O O O Al Ba O Al O O O Al Ba O Al O O O Al Ba O Al O O O Al Ba O Al O O O Al Ba O Al O O O Al Ba O Al O O O Al Ba O Al O O O Al Ba O Al O O O Al Ba O Al O O O Al Ta Ta Ta Ta Ta Ta Ta Ta Ta Ta Ta Ta Ta Ta Ta Ta Ta Ta Ta Ta Ta Ta Ta Ta Ta Ta Ta Ta Ta Ta Ta Ta Ta Ta Ta Ta Ta Ta Ta Ta Ta Ta Ta Ta Ta Ta Ta Ta Ta Ta Ta Ta", "substrate_atoms": 105, "positions_from_the_learned_potential_A": [[-5.19, -0.0, 7.33], [-2.58, 1.5, 7.07], [-2.59, 1.5, 8.8], [-6.87, 2.91, 9.38], [-4.27, 1.58, 9.38], [-4.42, 4.5, 9.39], [-5.18, 2.99, 9.86], [-5.18, 0.0, 11.6], [-5.18, 2.99, 11.6], [-5.18, 2.99, 13.34], [-5.95, 4.49, 13.82], [-6.09, 1.58, 13.82], [-3.5, 2.91, 13.82], [-2.59, 1.5, 14.3], [-5.18, -0.0, 16.04], [-2.59, 1.5, 16.04], [-2.59, 1.5, 17.77], [-6.86, 2.91, 18.25], [-4.27, 1.58, 18.25], [-4.41, 4.49, 18.25], [-5.18, 2.99, 18.73], [-5.18, -0.0, 20.47], [-5.18, 2.99, 20.47], [-5.18, 2.99, 22.21], [-5.95, 4.49, 22.69], [-6.09, 1.58, 22.69], [-3.5, 2.91, 22.69], [-2.58, 1.48, 23.18], [-5.19, -0.0, 24.8], [-2.28, 1.34, 24.92], [-2.64, 1.5, 26.61], [-6.72, 2.6, 27.55], [-4.34, 1.83, 26.5], [-4.32, 4.57, 27.19], [-4.9, 2.97, 27.65], [-0.0, -0.0, 7.33], [-5.18, 5.98, 7.07], [-5.18, -2.99, 8.8], [-1.69, 2.91, 9.38], [-6.86, -2.91, 9.38], [-7.01, 0.01, 9.39], [-0.0, 2.99, 9.86], [-0.0, 0.0, 11.6], [-7.77, -1.5, 11.6], [-7.78, -1.5, 13.34], [-0.77, 4.49, 13.82], [-0.91, 1.58, 13.82], [-6.09, -1.58, 13.82], [-5.18, -2.99, 14.3], [0.0, 0.0, 16.04], [-5.18, -2.99, 16.04], [-5.18, -2.99, 17.77], [-1.68, 2.91, 18.25], [-6.86, -2.91, 18.25], [-7.01, -0.0, 18.25], [-7.78, -1.5, 18.73], [0.0, 0.0, 20.47], [-7.78, -1.5, 20.47], [-7.78, -1.5, 22.21], [-0.77, 4.49, 22.69], [-0.91, 1.58, 22.69], [-6.09, -1.58, 22.69], [-5.2, -3.0, 23.18], [-7.77, 4.49, 24.71], [-5.47, 5.8, 24.92], [-5.16, -2.95, 26.62], [-1.8, 2.95, 27.19], [-6.67, -2.63, 27.55], [-7.2, -0.18, 26.51], [-0.13, 3.24, 27.65], [-2.6, 4.49, 7.33], [-7.77, 1.5, 7.07], [-0.0, 5.99, 8.8], [-4.28, -1.58, 9.38], [-1.68, 6.07, 9.38], [-1.82, 0.01, 9.39], [-2.59, -1.5, 9.86], [-2.59, 4.49, 11.6], [-2.59, 7.48, 11.6], [-2.59, 7.48, 13.34], [-3.36, -0.0, 13.82], [-3.5, 6.07, 13.82], [-0.91, 7.4, 13.82], [-0.0, 5.99, 14.3], [-2.59, 4.49, 16.04], [-0.0, 5.99, 16.04], [-0.0, 5.99, 17.77], [-4.27, -1.58, 18.25], [-1.68, 6.07, 18.25], [-1.82, -0.0, 18.25], [-2.59, 7.48, 18.73], [-2.59, 4.49, 20.47], [-2.59, 7.48, 20.47], [-2.59, 7.48, 22.21], [-3.36, -0.0, 22.69], [-3.5, 6.07, 22.69], [-0.91, 7.4, 22.69], [-7.77, 1.52, 23.18], [-2.59, 4.49, 24.88], [-0.02, 6.33, 24.92], [-7.76, 1.46, 26.62], [-4.03, -1.65, 26.5], [-1.66, 5.95, 27.19], [-2.17, 0.03, 27.55], [-2.75, 7.25, 27.66], [-2.59, 0.01, 40.93], [-1.29, 2.25, 40.1], [-3.88, 2.25, 39.31], [-6.48, 2.25, 38.19], [-1.3, 2.25, 37.26], [-3.89, 2.25, 36.25], [-2.59, 0.01, 35.27], [-1.31, 2.26, 34.3], [-3.88, 2.28, 33.27], [-2.6, 0.01, 32.39], [-1.32, 2.26, 31.27], [-3.97, 2.33, 30.32], [-2.5, 0.18, 29.57], [-6.48, 2.25, 40.93], [-5.18, 4.5, 40.1], [-7.77, -4.48, 39.31], [-2.59, 0.01, 38.19], [-5.18, 4.5, 37.26], [-0.0, 0.01, 36.25], [-6.48, 2.25, 35.27], [-5.17, 4.5, 34.3], [-0.0, 0.01, 33.37], [-6.48, 2.24, 32.39], [-5.17, 4.51, 31.27], [-0.0, 0.0, 30.65], [-6.68, 2.25, 29.57], [-2.59, 4.5, 40.93], [-1.29, 6.74, 40.1], [-3.88, -2.23, 39.31], [-6.48, -2.23, 38.19], [-1.3, 6.74, 37.26], [-3.89, -2.24, 36.25], [-2.59, 4.5, 35.27], [-1.3, 6.72, 34.3], [-3.86, 6.72, 33.27], [-2.59, 4.49, 32.21], [-1.29, 6.71, 31.27], [-3.78, 6.76, 30.31], [-2.59, 4.49, 28.97], [-6.48, -2.24, 40.93], [-5.18, 0.01, 40.1], [-7.77, 0.01, 39.31], [-2.59, 4.5, 38.19], [-5.18, 0.01, 37.26], [-0.0, 4.5, 36.25], [-6.48, -2.24, 35.27], [-5.18, 0.01, 34.27], [-0.03, 4.48, 33.27], [-6.46, -2.23, 32.39], [-5.18, 0.0, 31.18], [-0.03, 4.39, 30.31], [-6.38, -2.41, 29.57]], "relaxed_positions_A": [[-5.19, -0.0, 7.33], [-2.58, 1.5, 7.07], [-2.59, 1.5, 8.8], [-6.87, 2.91, 9.38], [-4.27, 1.58, 9.38], [-4.42, 4.5, 9.39], [-5.18, 2.99, 9.86], [-5.18, 0.0, 11.6], [-5.18, 2.99, 11.6], [-5.18, 2.99, 13.34], [-5.95, 4.49, 13.82], [-6.09, 1.58, 13.82], [-3.5, 2.91, 13.82], [-2.59, 1.5, 14.3], [-5.18, 0.0, 16.04], [-2.59, 1.5, 16.04], [-2.59, 1.5, 17.77], [-6.86, 2.91, 18.25], [-4.27, 1.58, 18.25], [-4.41, 4.49, 18.25], [-5.18, 2.99, 18.73], [-5.18, 0.0, 20.47], [-5.18, 2.99, 20.47], [-5.18, 2.99, 22.21], [-5.95, 4.49, 22.69], [-6.09, 1.58, 22.69], [-3.5, 2.91, 22.69], [-2.57, 1.48, 23.19], [-5.18, 0.0, 24.83], [-2.28, 1.34, 24.92], [-2.65, 1.52, 26.61], [-6.74, 2.58, 27.55], [-4.34, 1.87, 26.47], [-4.3, 4.57, 27.18], [-4.9, 2.97, 27.69], [-0.0, -0.0, 7.33], [-5.18, 5.98, 7.07], [-5.18, -2.99, 8.8], [-1.69, 2.91, 9.38], [-6.86, -2.91, 9.38], [-7.01, 0.01, 9.39], [-0.0, 2.99, 9.86], [-0.0, 0.0, 11.6], [-7.77, -1.5, 11.6], [-7.78, -1.5, 13.34], [-0.77, 4.49, 13.82], [-0.91, 1.58, 13.82], [-6.09, -1.58, 13.82], [-5.18, -2.99, 14.3], [0.0, 0.0, 16.04], [-5.18, -2.99, 16.04], [-5.18, -2.99, 17.77], [-1.68, 2.91, 18.25], [-6.86, -2.91, 18.25], [-7.01, 0.0, 18.25], [-7.78, -1.5, 18.73], [0.0, 0.0, 20.47], [-7.78, -1.5, 20.47], [-7.78, -1.5, 22.21], [-0.77, 4.49, 22.69], [-0.91, 1.58, 22.69], [-6.09, -1.58, 22.69], [-5.2, -3.0, 23.19], [-7.78, 4.49, 24.76], [-5.47, 5.79, 24.92], [-5.13, -2.95, 26.61], [-1.8, 2.97, 27.18], [-6.63, -2.63, 27.55], [-7.22, -0.2, 26.47], [-0.12, 3.26, 27.69], [-2.6, 4.49, 7.33], [-7.77, 1.5, 7.07], [0.0, 5.99, 8.8], [-4.28, -1.58, 9.38], [-1.68, 6.07, 9.38], [-1.82, 0.01, 9.39], [-2.59, -1.5, 9.86], [-2.59, 4.49, 11.6], [-2.59, 7.48, 11.6], [-2.59, 7.48, 13.34], [-3.36, 0.0, 13.82], [-3.5, 6.07, 13.82], [-0.91, 7.4, 13.82], [0.0, 5.99, 14.3], [-2.59, 4.49, 16.04], [0.0, 5.99, 16.04], [0.0, 5.99, 17.77], [-4.27, -1.58, 18.25], [-1.68, 6.07, 18.25], [-1.82, 0.0, 18.25], [-2.59, 7.48, 18.73], [-2.59, 4.49, 20.47], [-2.59, 7.48, 20.47], [-2.59, 7.48, 22.21], [-3.36, 0.0, 22.69], [-3.5, 6.07, 22.69], [-0.91, 7.4, 22.69], [-7.77, 1.52, 23.19], [-2.59, 4.49, 24.91], [-0.03, 6.34, 24.92], [-7.77, 1.43, 26.61], [-3.99, -1.66, 26.47], [-1.68, 5.93, 27.18], [-2.17, 0.06, 27.55], [-2.76, 7.25, 27.7], [-2.6, -0.02, 40.99], [-1.3, 2.22, 40.16], [-3.9, 2.22, 39.37], [-6.49, 2.22, 38.25], [-1.31, 2.22, 37.32], [-3.9, 2.22, 36.31], [-2.61, -0.02, 35.33], [-1.33, 2.25, 34.33], [-3.92, 2.28, 33.33], [-2.62, 0.04, 32.38], [-1.32, 2.25, 31.3], [-3.98, 2.34, 30.32], [-2.52, 0.24, 29.57], [-6.49, 2.22, 40.99], [-5.19, 4.46, 40.16], [-7.78, -4.51, 39.37], [-2.61, -0.02, 38.25], [-5.2, 4.47, 37.32], [-0.01, -0.02, 36.31], [-6.49, 2.22, 35.33], [-5.17, 4.5, 34.33], [-0.01, -0.01, 33.4], [-6.5, 2.18, 32.38], [-5.17, 4.51, 31.3], [0.01, 0.0, 30.63], [-6.71, 2.16, 29.57], [-2.6, 4.46, 40.99], [-1.3, 6.71, 40.16], [-3.9, -2.27, 39.37], [-6.49, -2.27, 38.25], [-1.31, 6.71, 37.32], [-3.9, -2.27, 36.31], [-2.61, 4.46, 35.33], [-1.28, 6.71, 34.33], [-3.84, 6.71, 33.34], [-2.59, 4.48, 32.25], [-1.28, 6.72, 31.29], [-3.75, 6.75, 30.34], [-2.59, 4.49, 28.89], [-6.49, -2.27, 40.99], [-5.19, -0.02, 40.16], [-7.78, -0.02, 39.37], [-2.61, 4.47, 38.25], [-5.2, -0.02, 37.32], [-0.01, 4.47, 36.31], [-6.49, -2.27, 35.33], [-5.18, -0.0, 34.27], [-0.03, 4.42, 33.34], [-6.42, -2.24, 32.39], [-5.18, 0.0, 31.19], [-0.05, 4.35, 30.34], [-6.29, -2.4, 29.57]], "largest_force_eV_per_A": 0.053}, "run_times": ["structure search with the learned potential PET-MAD and D3 (157 atoms): 367 s on 16 vCPUs (AMD EPYC).", "r²SCAN+rVV10 potentials and edges of a bulk crystal in our DFT code (14 atoms): 6 s on 16 vCPUs (AMD EPYC).", "HSE06 band edges of a bulk crystal in our DFT code (14 atoms): 11 s on 16 vCPUs (AMD EPYC).", "r²SCAN+rVV10 relaxation of a slab in our DFT code, 5 runs (52 to 157 atoms): 56 to 482 s each on 16 vCPUs (Intel Xeon).", "r²SCAN+rVV10 single point of a slab in our DFT code, 5 runs (52 to 157 atoms): 35 to 389 s each on 16 vCPUs (AMD EPYC, Intel Xeon)."]}